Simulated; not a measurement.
{"formula": "CsKCuSb", "space_group": "Cmcm", "property": "effective masses", "method": {"name": "r²SCAN+rVV10 without spin–orbit coupling or phonons, as the bare bands' conductivity masses, averaged over each edge's carriers at 300 K", "program": "The DFT code and BoltzTraP2 26.3.1", "known_error": "In our tests against HSE06 with spin–orbit coupling, r²SCAN's mean masses were 8% off for the electrons of 12 semiconductors and 13% off for the holes of nine, which were mostly too light."}, "notes": ["A carrier's mass is the harmonic mean over directions.", "The distance to the next band is the least at one k-point, among the states within 0.1 eV of the edge.", "Coordinates of k are in the reciprocal axes of the conventional cell.", "The remaining notes are on the crystal's structure and ground state.", "Without spin–orbit coupling, a narrow gap in r²SCAN+rVV10 of a compound of Sb, Te, Hg or Tl can be too wide as well as too narrow."], "structure": {"cell": {"a": 6.087, "b": 14.523, "c": 6.273}, "sites": [["Cs", "4c", 0, 0.4191, 0.25], ["K", "4c", 0, 0.7624, 0.25], ["Cu", "4a", 0, 0, 0], ["Sb", "4c", 0, 0.1325, 0.25]], "relaxed_in": "r²SCAN+rVV10", "starting_structure": "a guess, made by putting other elements into a known structure and scaling its cell"}, "values": {"electron_mass_mₑ": 0.44, "electron_masses_by_direction_mₑ": {"along c": 0.22, "along a": 0.56, "along b": 2.2}, "electron_density_of_states_mass_mₑ": 0.6, "effective_density_of_conduction_states_at_300_K_per_cm3": 1.2e+19, "conduction_bottom_at": "Γ", "distance_to_the_next_conduction_band_eV": 0.63, "hole_mass_mₑ": 0.8, "hole_masses_by_direction_mₑ": {"along c": 0.62, "along a": 0.71, "along b": 1.4}, "hole_density_of_states_mass_mₑ": 0.77, "effective_density_of_valence_states_at_300_K_per_cm3": 1.7e+19, "valence_top_at": "zone-boundary point k = (0, 1, 0)", "distance_to_the_next_valence_band_eV": 0.75}, "ground_state": {"method": "r²SCAN+rVV10", "program": "dft", "energy_above_hull_meV_per_atom": 34, "magnetic_order": "none"}, "notes_on_the_results": {"notes": ["The remaining notes are on the crystal's structure and ground state.", "The crystal's relaxation began in space group P2_1/m with 8 atoms in the primitive cell, and ended within 0.03 Å of the higher symmetry of space group Cmcm."]}, "run_times": {"this_property": ["r²SCAN+rVV10 single point with band energies, 6 runs (8 atoms, 90 k-points): from 11 s (bands at 153 k-points) to 25 s (bands at 320 k-points) on 16 vCPUs (Intel Xeon), summing to 91 s.", "BoltzTraP2, band interpolation and Boltzmann transport (8 atoms, 2 bands, 539 irreducible k-points): 15 s on 4 vCPUs (AMD EPYC).", "Together these used 25 vCPU-minutes."]}}